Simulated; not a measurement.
{"material": "P4/nmm Ba₂OTe(001) on Fddd Sc₂S₃(001)", "family": "junctions of semiconductors and insulators", "design": {"substrate": "Sc2S3", "film": "Ba2OTe", "fit": 1}, "method": "One abrupt interface between two stoichiometric slabs in vacuum, at 0 K, with the film strained to the substrate. Indices are on the axes of each space group's standard setting. Each crystal was relaxed beforehand in r²SCAN+rVV10 in VASP. The learned potential PET-MAD ranked its faces and endings, and with D3 chose the arrangement, and but for magnetic metals and some other magnets set the film's thinning and inner displacements and each slab's far face, which DFT holds as they are. r²SCAN+rVV10 in our DFT code (PAW, 480 eV, dipole correction) relaxed up to 6 Å on each side of the interface, and the same atoms of each slab alone, for up to three pairs of endings. The values are those of the pair with the highest work of separation less the cost of its two cuts, which is the potential's less what the bare slabs gain in DFT. Band edges are those of the unstrained bulk crystals in HSE06, plus any spin–orbit shift from r²SCAN in VASP, lined up by the atoms' potentials in each slab's middle, and followed to the interface along any field there.", "check_against_measurements": {"summary": "The valence offsets were compared with published measurements on 103 pairs, whatever face was measured, and the conduction offsets on 40, many of them derived from measured gaps. They were 0.91 and 0.93 eV off (root mean square). Half of the valence offsets were within 0.38 eV, but 19 missed by over 1 eV, and the worst by 3.9 eV. Sorted afterwards, those with a face that is said to be made neutral by a partly filled plane, or with a warning of a field, did no better than predicting no change, and those with a gap of over 6 eV were about 1.2 eV off. The work and the dipole are unchecked. About a fifth of the library was added after this comparison: most of its magnets, ordered alloys and semimetals, every crystal of over 24 atoms, and those with Pr, Nd or a noble gas.", "properties": {"valence offset": {"bar": "missed, with a mean error in a change of 0.92 eV, against a bar of 0.35 and 1.76 for predicting no change", "least_change_taken_as_resolved": "0.95 eV"}, "conduction offset": {"bar": "missed, with a mean error in a change of 0.70 eV, against a bar of 0.35 and 1.42 for predicting no change", "least_change_taken_as_resolved": "0.95 eV"}}}, "known_limit": "Our DFT code often warns that a k-mesh, which is shifted off Γ, lacks the crystal's symmetry. For 107 bulk crystals with that warning, the HSE06 gaps were within 0.1 eV of VASP's. Its effect on the slabs is untested.", "warnings": ["Nothing tests how far the two crystals would react in time, or whether this interface could be grown. Other faces, endings or oxygen contents can give very different values."], "substrate": {"formula": "Sc2S3", "space_group": "Fddd", "lattice_lengths_A": [7.385, 10.382, 22.053], "face": "(001)", "cells_in_the_ending": 1, "outer_planes_before_relaxing": "ScS₂, Sc₂S₂ at 1.8 Å", "on_the_relaxed_bare_face": "each element's outermost atom lies at a depth of 0.0 Å for S and 0.3 Å for Sc", "hse06_gap_eV": 1.93, "r2scan_rvv10_gap_without_spin_orbit_coupling_eV": 1.31, "spin_orbit_coupling_included": false, "bare_ionisation_energy_eV": 6.01, "bare_electron_affinity_eV": 4.08}, "film": {"formula": "Ba2OTe", "space_group": "P4/nmm", "lattice_lengths_A": [5.042, 5.042, 9.982], "face": "(001)", "cells_in_the_ending": 1, "outer_planes_before_relaxing": "Ba, Te at 0.4 Å, O at 2.4 Å", "on_the_relaxed_bare_face": "each element's outermost atom lies at a depth of 0.0 Å for Ba, 0.3 Å for Te and 2.4 Å for O", "note": "The lattice lengths are the unstrained crystal's, and the bare levels the strained film's.", "hse06_gap_eV": 2.42, "r2scan_rvv10_gap_without_spin_orbit_coupling_eV": 2.1, "spin_orbit_coupling_included": true, "bare_ionisation_energy_eV": 4.43, "bare_electron_affinity_eV": 2.02}, "fit": "6 cells of Ba₂OTe(001) on 4 of Sc₂S₃(001), with [100] along [010], in 153.4 Å² and 256 atoms; the film is strained by +3.0% and −2.3% in the plane and +0.2% along its normal", "values": {"valence_offset_eV": 0.51, "conduction_offset_eV": 1.0, "work_of_separation_J_per_m2": 0.73, "shortest_distance_across_A": 3.05, "interface_dipole_eV": -1.06, "alignment": "staggered (type II), with the lower conduction edge in Sc₂S₃ and the higher valence edge in Ba₂OTe"}, "standard_errors": {}, "definitions": {"valence_offset_eV": "The film's valence edge less the substrate's.", "conduction_offset_eV": "The film's conduction edge less the substrate's.", "work_of_separation_J_per_m2": "The energy to part the interface into two relaxed slabs, with the film still strained.", "shortest_distance_across_A": "The shortest distance between an atom of the substrate and one of the film.", "interface_dipole_eV": "How far joining raises the film's levels against the substrate's, from where a common vacuum level puts them."}, "search": ["the learned potential PET-MAD, with D3's dispersion, relaxed 32 placings, and has a work of separation of 0.75 J/m² for this one", "Sc₂S₃ ends, before relaxing and in one cell of its face, in ScS₂, Sc₂S₂ at 1.8 Å", "Ba₂OTe ends, before relaxing and in one cell of its face, in Ba, Te at 0.4 Å, O at 2.4 Å"], "other_endings": [], "bonding": "shortest distance across 3.05 Å (Ba–S, the film's atom first); contacts within 1.17 times their covalent radii and 0.7 Å of both atoms' shortest: Ba–S 5.2 per nm² at 3.05–3.29 Å, Te–Sc 2.6 per nm² at 3.07–3.12 Å", "structure": {"cell_A": [[8.46, 6.018, 0.0], [-8.562, 12.036, 0.0], [0.0, 0.0, 53.76]], "symbols": "Sc S S Sc S S Sc S S Sc Sc S S Sc S S Sc S S Sc Sc S S Sc S S Sc S S Sc Sc S S Sc S S Sc S S Sc Sc S S Sc S S Sc S S Sc Sc S S Sc S S Sc S S Sc Sc S S Sc S S Sc S S Sc Sc S S Sc S S Sc S S Sc Sc S S Sc S S Sc S S Sc Sc S S Sc S S Sc S S Sc Sc S S Sc S S Sc S S Sc Sc S S Sc S S Sc S S Sc Sc S S Sc S S Sc S S Sc Sc S S Sc S S Sc S S Sc Sc S S Sc S S Sc S S Sc Sc S S Sc S S Sc S S Sc Ba Te O Ba Ba O Te Ba Ba Te O Ba Ba O Te Ba Ba Te O Ba Ba O Te Ba Ba Te O Ba Ba O Te Ba Ba Te O Ba Ba O Te Ba Ba Te O Ba Ba O Te Ba Ba Te O Ba Ba O Te Ba Ba Te O Ba Ba O Te Ba Ba Te O Ba Ba O Te Ba Ba Te O Ba Ba O Te Ba Ba Te O Ba Ba O Te Ba Ba Te O Ba Ba O Te Ba", "substrate_atoms": 160, "positions_from_the_learned_potential_A": [[-0.05, 9.03, 7.42], [1.92, 10.45, 7.15], [-2.02, 7.61, 7.16], [3.13, 9.03, 8.89], [1.0, 7.52, 9.02], [-1.11, 10.53, 9.02], [0.99, 12.04, 8.93], [-2.15, 7.59, 10.76], [2.05, 10.47, 10.76], [-0.05, 9.03, 10.87], [3.13, 9.03, 12.64], [-1.12, 10.47, 12.69], [1.02, 7.59, 12.69], [2.09, 6.02, 14.43], [2.1, 10.48, 14.48], [-2.2, 7.57, 14.48], [-0.05, 9.03, 14.53], [1.08, 7.5, 16.27], [-1.18, 10.55, 16.27], [3.13, 9.03, 16.33], [2.09, 6.02, 18.15], [-2.23, 7.54, 18.21], [2.13, 10.51, 18.21], [-1.1, 6.02, 19.94], [-1.15, 10.58, 19.99], [1.05, 7.48, 19.99], [-3.24, 9.03, 20.05], [2.06, 10.6, 21.78], [-2.17, 7.46, 21.78], [2.09, 6.02, 21.84], [-1.09, 6.0, 23.6], [1.02, 7.44, 23.67], [-1.12, 10.61, 23.67], [-0.05, 9.03, 25.35], [-2.19, 7.57, 25.38], [2.09, 10.48, 25.38], [-2.15, 12.06, 25.54], [-0.98, 10.51, 27.16], [0.88, 7.54, 27.17], [1.17, 11.78, 27.23], [-6.42, 9.03, 7.42], [-4.45, 10.45, 7.15], [0.07, 13.63, 7.16], [-3.24, 9.03, 8.89], [3.09, 13.54, 9.02], [-7.48, 10.53, 9.02], [-5.38, 12.04, 8.93], [-0.06, 13.61, 10.76], [-4.32, 10.47, 10.76], [2.04, 15.05, 10.87], [-3.24, 9.03, 12.64], [0.97, 16.48, 12.69], [-5.35, 7.59, 12.69], [4.18, 12.04, 14.43], [-4.27, 10.48, 14.48], [-0.11, 13.59, 14.48], [-6.42, 9.03, 14.53], [-5.29, 7.5, 16.27], [0.91, 16.57, 16.27], [-3.24, 9.03, 16.33], [-4.28, 6.02, 18.15], [-0.14, 13.56, 18.21], [-4.24, 10.51, 18.21], [0.99, 12.04, 19.94], [0.94, 16.6, 19.99], [3.14, 13.49, 19.99], [-1.15, 15.05, 20.05], [-4.31, 10.6, 21.78], [-0.08, 13.47, 21.78], [-4.28, 6.02, 21.84], [0.99, 12.05, 23.6], [3.07, 13.51, 23.65], [-7.49, 10.61, 23.75], [2.01, 15.02, 25.5], [0.02, 13.42, 25.59], [-4.32, 10.53, 25.51], [-0.1, 18.05, 25.6], [-7.39, 10.53, 27.33], [3.06, 13.42, 27.16], [-5.3, 11.93, 27.26], [4.23, 3.01, 7.42], [6.2, 4.43, 7.15], [-6.3, 13.63, 7.16], [-1.15, 15.05, 8.89], [-3.28, 13.54, 9.02], [3.17, 4.52, 9.02], [5.27, 6.02, 8.93], [2.13, 1.57, 10.76], [-2.23, 16.48, 10.76], [4.23, 3.01, 10.87], [-1.15, 15.05, 12.64], [3.16, 4.45, 12.69], [-3.26, 13.61, 12.69], [-2.19, 12.04, 14.43], [-2.18, 16.5, 14.48], [2.08, 1.55, 14.48], [-4.33, 15.05, 14.53], [-3.2, 13.52, 16.27], [3.1, 4.54, 16.27], [-1.15, 15.05, 16.33], [-2.19, 12.04, 18.15], [2.05, 1.53, 18.21], [-2.15, 16.53, 18.21], [-5.38, 12.04, 19.94], [3.13, 4.56, 19.99], [-3.23, 13.49, 19.99], [1.04, 3.01, 20.05], [6.34, 4.58, 21.78], [-6.45, 13.47, 21.78], [-2.19, 12.04, 21.84], [-5.38, 12.04, 23.65], [-3.28, 13.49, 23.74], [3.18, 4.56, 23.74], [-4.33, 15.04, 25.56], [-6.39, 13.47, 25.6], [6.28, 4.57, 25.6], [2.05, 5.99, 25.55], [3.22, 4.58, 27.33], [-3.32, 13.47, 27.32], [5.2, 6.11, 27.27], [-2.14, 3.01, 7.42], [-0.17, 4.43, 7.15], [4.35, 7.61, 7.16], [1.04, 3.01, 8.89], [7.37, 7.52, 9.02], [-3.2, 4.52, 9.02], [-1.1, 6.02, 8.93], [4.22, 7.59, 10.76], [-0.04, 4.45, 10.76], [6.32, 9.03, 10.87], [1.04, 3.01, 12.64], [5.25, 10.47, 12.69], [-1.07, 1.57, 12.69], [8.46, 6.02, 14.43], [0.01, 4.47, 14.48], [4.17, 7.57, 14.48], [-2.14, 3.01, 14.53], [-1.01, 1.48, 16.27], [5.19, 10.55, 16.27], [1.04, 3.01, 16.33], [-0.0, 0.0, 18.15], [4.14, 7.54, 18.21], [0.04, 4.49, 18.21], [5.27, 6.02, 19.94], [-3.24, 4.56, 19.99], [7.42, 7.48, 19.99], [3.13, 9.03, 20.05], [-0.03, 4.58, 21.78], [4.2, 7.46, 21.78], [8.46, 6.02, 21.84], [5.27, 6.01, 23.65], [7.39, 7.44, 23.75], [-3.17, 4.54, 23.65], [-2.11, 3.03, 25.5], [4.22, 7.52, 25.51], [-0.13, 4.63, 25.6], [4.18, 12.03, 25.4], [-3.16, 4.62, 27.17], [7.29, 7.51, 27.33], [-1.27, 6.26, 27.22], [-0.8, 14.5, 46.61], [-0.11, 18.01, 46.3], [-0.8, 14.5, 44.23], [-2.24, 16.5, 43.24], [1.3, 16.0, 43.41], [-0.12, 18.01, 42.45], [-0.81, 14.5, 40.35], [-0.12, 18.01, 40.01], [-0.81, 14.5, 36.67], [-0.12, 18.01, 36.33], [-0.81, 14.5, 34.23], [-2.22, 16.51, 33.23], [1.27, 16.01, 33.44], [-0.1, 18.02, 32.47], [-0.78, 14.5, 30.54], [-0.1, 18.02, 29.97], [2.05, 10.49, 46.61], [2.75, 14.0, 46.3], [2.06, 10.49, 44.23], [0.62, 12.49, 43.24], [4.15, 11.99, 43.41], [2.74, 14.0, 42.45], [2.05, 10.48, 40.35], [2.73, 14.0, 40.01], [2.05, 10.48, 36.67], [2.74, 13.99, 36.33], [2.05, 10.48, 34.23], [0.62, 12.51, 33.24], [4.16, 11.99, 33.41], [-5.65, 8.04, 32.53], [1.95, 10.7, 30.1], [-5.76, 8.17, 30.08], [4.91, 6.47, 46.61], [5.6, 9.99, 46.3], [4.91, 6.48, 44.23], [3.47, 8.47, 43.24], [7.01, 7.97, 43.41], [5.59, 9.98, 42.45], [4.9, 6.47, 40.35], [5.59, 9.98, 40.01], [4.9, 6.47, 36.67], [5.59, 9.98, 36.33], [4.9, 6.47, 34.23], [3.5, 8.47, 33.32], [-1.39, 1.96, 33.44], [5.56, 9.97, 32.52], [4.98, 6.42, 30.32], [5.68, 9.83, 30.07], [-5.03, 11.49, 46.61], [-4.34, 15.0, 46.3], [-5.03, 11.49, 44.23], [-6.47, 13.49, 43.24], [-2.93, 12.99, 43.41], [-4.35, 15.0, 42.45], [-5.04, 11.49, 40.35], [-4.35, 15.0, 40.01], [-5.04, 11.49, 36.67], [-4.35, 15.0, 36.33], [-5.04, 11.49, 34.23], [-6.45, 13.51, 33.23], [-2.91, 13.04, 33.44], [-4.33, 15.02, 32.47], [-5.06, 11.59, 30.32], [-4.33, 15.02, 29.97], [-2.18, 7.48, 46.61], [-1.48, 10.99, 46.3], [-2.17, 7.48, 44.23], [-3.62, 9.48, 43.24], [-0.08, 8.98, 43.41], [-1.49, 10.99, 42.45], [-2.18, 7.48, 40.35], [-1.5, 10.99, 40.01], [-2.18, 7.48, 36.67], [-1.49, 10.99, 36.33], [-2.18, 7.47, 34.23], [-3.61, 9.51, 33.33], [-0.06, 8.98, 33.42], [-1.52, 10.96, 32.53], [-2.03, 7.31, 30.11], [-1.6, 11.1, 30.08], [0.68, 3.46, 46.61], [1.37, 6.98, 46.3], [0.68, 3.47, 44.23], [-0.76, 5.46, 43.24], [2.78, 4.97, 43.41], [1.36, 6.97, 42.45], [0.67, 3.46, 40.35], [1.36, 6.98, 40.01], [0.67, 3.46, 36.67], [1.36, 6.97, 36.33], [0.67, 3.46, 34.23], [-0.74, 5.48, 33.23], [2.78, 4.93, 33.44], [1.43, 7.03, 32.52], [0.69, 3.48, 30.54], [1.51, 6.88, 30.07]], "relaxed_positions_A": [[-0.05, 9.03, 7.42], [1.92, 10.45, 7.15], [-2.02, 7.61, 7.16], [3.13, 9.03, 8.89], [1.0, 7.52, 9.02], [-1.11, 10.53, 9.02], [0.99, 12.04, 8.93], [-2.15, 7.59, 10.76], [2.05, 10.47, 10.76], [-0.05, 9.03, 10.87], [3.13, 9.03, 12.64], [-1.12, 10.47, 12.69], [1.02, 7.59, 12.69], [2.09, 6.02, 14.43], [2.1, 10.48, 14.48], [-2.2, 7.57, 14.48], [-0.05, 9.03, 14.53], [1.08, 7.5, 16.27], [-1.18, 10.55, 16.27], [3.13, 9.03, 16.33], [2.09, 6.02, 18.15], [-2.23, 7.54, 18.21], [2.13, 10.51, 18.21], [-1.1, 6.02, 19.94], [-1.15, 10.58, 19.99], [1.05, 7.48, 19.99], [-3.24, 9.03, 20.05], [2.06, 10.6, 21.78], [-2.17, 7.46, 21.78], [2.09, 6.02, 21.84], [-1.09, 6.0, 23.61], [1.01, 7.43, 23.67], [-1.12, 10.62, 23.66], [-0.05, 9.02, 25.35], [-2.19, 7.57, 25.38], [2.08, 10.48, 25.38], [-2.15, 12.06, 25.55], [-0.99, 10.51, 27.16], [0.88, 7.54, 27.16], [1.17, 11.78, 27.24], [-6.42, 9.03, 7.42], [-4.45, 10.45, 7.15], [0.07, 13.63, 7.16], [-3.24, 9.03, 8.89], [3.09, 13.54, 9.02], [-7.48, 10.53, 9.02], [-5.38, 12.04, 8.93], [-0.06, 13.61, 10.76], [-4.32, 10.47, 10.76], [2.04, 15.05, 10.87], [-3.24, 9.03, 12.64], [0.97, 16.48, 12.69], [-5.35, 7.59, 12.69], [4.18, 12.04, 14.43], [-4.27, 10.48, 14.48], [-0.11, 13.59, 14.48], [-6.42, 9.03, 14.53], [-5.29, 7.5, 16.27], [0.91, 16.57, 16.27], [-3.24, 9.03, 16.33], [-4.28, 6.02, 18.15], [-0.14, 13.56, 18.21], [-4.24, 10.51, 18.21], [0.99, 12.04, 19.94], [0.94, 16.6, 19.99], [3.14, 13.49, 19.99], [-1.15, 15.05, 20.05], [-4.31, 10.6, 21.78], [-0.08, 13.47, 21.78], [-4.28, 6.02, 21.84], [0.99, 12.05, 23.61], [3.07, 13.51, 23.64], [-7.49, 10.61, 23.74], [2.01, 15.02, 25.5], [0.02, 13.42, 25.59], [-4.32, 10.53, 25.5], [-0.1, 18.05, 25.61], [-7.39, 10.53, 27.32], [3.06, 13.43, 27.16], [-5.31, 11.93, 27.27], [4.23, 3.01, 7.42], [6.2, 4.43, 7.15], [-6.3, 13.63, 7.16], [-1.15, 15.05, 8.89], [-3.28, 13.54, 9.02], [3.17, 4.52, 9.02], [5.27, 6.02, 8.93], [2.13, 1.57, 10.76], [-2.23, 16.48, 10.76], [4.23, 3.01, 10.87], [-1.15, 15.05, 12.64], [3.16, 4.45, 12.69], [-3.26, 13.61, 12.69], [-2.19, 12.04, 14.43], [-2.18, 16.5, 14.48], [2.08, 1.55, 14.48], [-4.33, 15.05, 14.53], [-3.2, 13.52, 16.27], [3.1, 4.54, 16.27], [-1.15, 15.05, 16.33], [-2.19, 12.04, 18.15], [2.05, 1.53, 18.21], [-2.15, 16.53, 18.21], [-5.38, 12.04, 19.94], [3.13, 4.56, 19.99], [-3.23, 13.49, 19.99], [1.04, 3.01, 20.05], [6.34, 4.58, 21.78], [-6.45, 13.47, 21.78], [-2.19, 12.04, 21.84], [-5.38, 12.04, 23.65], [-3.28, 13.49, 23.73], [3.18, 4.56, 23.73], [-4.33, 15.04, 25.56], [-6.39, 13.47, 25.6], [6.28, 4.57, 25.6], [2.05, 5.99, 25.55], [3.22, 4.58, 27.32], [-3.32, 13.47, 27.32], [5.2, 6.11, 27.27], [-2.14, 3.01, 7.42], [-0.17, 4.43, 7.15], [4.35, 7.61, 7.16], [1.04, 3.01, 8.89], [7.37, 7.52, 9.02], [-3.2, 4.52, 9.02], [-1.1, 6.02, 8.93], [4.22, 7.59, 10.76], [-0.04, 4.45, 10.76], [6.32, 9.03, 10.87], [1.04, 3.01, 12.64], [5.25, 10.47, 12.69], [-1.07, 1.57, 12.69], [8.46, 6.02, 14.43], [0.01, 4.47, 14.48], [4.17, 7.57, 14.48], [-2.14, 3.01, 14.53], [-1.01, 1.48, 16.27], [5.19, 10.55, 16.27], [1.04, 3.01, 16.33], [0.0, 0.0, 18.15], [4.14, 7.54, 18.21], [0.04, 4.49, 18.21], [5.27, 6.02, 19.94], [-3.24, 4.56, 19.99], [7.42, 7.48, 19.99], [3.13, 9.03, 20.05], [-0.03, 4.58, 21.78], [4.2, 7.46, 21.78], [8.46, 6.02, 21.84], [5.27, 6.01, 23.65], [7.39, 7.44, 23.74], [-3.17, 4.54, 23.64], [-2.11, 3.03, 25.5], [4.22, 7.52, 25.51], [-0.12, 4.63, 25.59], [4.18, 12.03, 25.41], [-3.17, 4.62, 27.16], [7.29, 7.51, 27.33], [-1.27, 6.27, 27.24], [-0.79, 14.51, 46.64], [-0.1, 18.02, 46.33], [-0.79, 14.51, 44.26], [-2.23, 16.51, 43.28], [1.31, 16.01, 43.44], [-0.11, 18.02, 42.48], [-0.8, 14.51, 40.38], [-0.11, 18.02, 40.04], [-0.8, 14.51, 36.71], [-0.11, 18.02, 36.37], [-0.8, 14.51, 34.27], [-2.21, 16.51, 33.25], [1.28, 16.02, 33.48], [-0.1, 18.03, 32.48], [-0.78, 14.51, 30.52], [-0.1, 18.03, 30.0], [2.06, 10.5, 46.64], [2.76, 14.01, 46.33], [2.06, 10.5, 44.26], [0.62, 12.5, 43.28], [4.16, 12.0, 43.44], [2.75, 14.01, 42.48], [2.06, 10.5, 40.38], [2.74, 14.01, 40.04], [2.06, 10.5, 36.71], [2.75, 14.01, 36.37], [2.06, 10.49, 34.27], [0.63, 12.52, 33.25], [4.17, 12.0, 33.46], [-5.65, 8.03, 32.53], [1.94, 10.7, 30.06], [-5.74, 8.17, 30.09], [4.92, 6.48, 46.64], [5.61, 10.0, 46.33], [4.92, 6.49, 44.26], [3.48, 8.48, 43.28], [7.02, 7.99, 43.44], [5.6, 9.99, 42.48], [4.91, 6.48, 40.38], [5.59, 9.99, 40.04], [4.91, 6.48, 36.71], [5.6, 9.99, 36.37], [4.91, 6.48, 34.27], [3.5, 8.48, 33.36], [-1.39, 1.97, 33.47], [5.55, 9.98, 32.52], [4.98, 6.42, 30.32], [5.66, 9.84, 30.08], [-5.02, 11.5, 46.64], [-4.33, 15.01, 46.33], [-5.02, 11.5, 44.26], [-6.46, 13.5, 43.28], [-2.92, 13.0, 43.44], [-4.34, 15.01, 42.48], [-5.03, 11.5, 40.38], [-4.34, 15.01, 40.04], [-5.03, 11.5, 36.71], [-4.34, 15.01, 36.37], [-5.03, 11.5, 34.27], [-6.45, 13.52, 33.25], [-2.9, 13.04, 33.47], [-4.33, 15.02, 32.49], [-5.07, 11.59, 30.31], [-4.33, 15.03, 30.0], [-2.17, 7.49, 46.64], [-1.47, 11.0, 46.33], [-2.17, 7.49, 44.26], [-3.61, 9.49, 43.28], [-0.07, 8.99, 43.44], [-1.48, 11.0, 42.48], [-2.17, 7.49, 40.38], [-1.49, 11.0, 40.04], [-2.17, 7.49, 36.71], [-1.48, 11.0, 36.37], [-2.17, 7.49, 34.27], [-3.6, 9.51, 33.36], [-0.05, 8.99, 33.47], [-1.52, 10.96, 32.53], [-2.03, 7.32, 30.07], [-1.61, 11.09, 30.09], [0.69, 3.48, 46.64], [1.38, 6.99, 46.33], [0.69, 3.48, 44.26], [-0.75, 5.47, 43.28], [2.79, 4.98, 43.44], [1.37, 6.98, 42.48], [0.68, 3.47, 40.38], [1.36, 6.99, 40.04], [0.68, 3.47, 36.71], [1.37, 6.98, 36.37], [0.68, 3.47, 34.27], [-0.73, 5.47, 33.25], [2.79, 4.94, 33.47], [1.42, 7.04, 32.52], [0.69, 3.49, 30.53], [1.52, 6.9, 30.08]], "largest_force_eV_per_A": 0.052}, "run_times": ["structure search with the learned potential PET-MAD and D3 (256 atoms): 228 s on 16 vCPUs (AMD EPYC).", "r²SCAN+rVV10 potentials and edges of a bulk crystal in our DFT code, 2 runs (8 to 20 atoms): 6 s each on 16 vCPUs (AMD EPYC).", "HSE06 band edges of a bulk crystal in our DFT code (20 atoms): 10 s on 60 vCPUs (AMD EPYC).", "HSE06 band edges of a bulk crystal in our DFT code (8 atoms): 8 s on 16 vCPUs (AMD EPYC).", "r²SCAN+rVV10 relaxation of a slab in our DFT code, 3 runs (96 to 256 atoms): 97 to 915 s each on 16 vCPUs (AMD EPYC, Intel Xeon).", "r²SCAN+rVV10 single point of a slab in our DFT code, 3 runs (96 to 256 atoms): 68 to 587 s each on 16 vCPUs (AMD EPYC, Intel Xeon)."]}